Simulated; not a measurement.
{"formula": "Cs2Ge4O9", "space_group": "P6_3/m", "property": "relaxed structure and formation energy", "method": {"name": "r²SCAN", "program": "dft", "known_error": "On oxides and halides in our tests, it missed measured formation enthalpies by 0.07 eV per atom and volumes by 1% on average. Its competing phases and elements may have used any of our builds. Put on one zero, their energies agreed within 0.13 meV per atom in nine of ten, but about one magnetic run in fifty ended in another state."}, "notes": ["A learned potential took the relaxation's first steps, and DFT finished it. No distortion of lower symmetry was looked for, except any that an order of spins or orbitals brings, so the crystal may be unstable against one.", "The hull is built from a list of measured and predicted phases of these elements, in the same method. Most of those were relaxed by a learned potential and then loosely by DFT, which in a few left the potential's cell as it was.", "A label such as Ge1 counts that element's sites, in the structure's order.", "The formation energy is relative to bcc Cs, diamond Ge and O₂ molecules.", "Our list of phases has no other structure of this formula, so none was compared.", "The gap in r²SCAN is typically 20 to 30% too narrow, by our tests."], "values": {"formation_energy_eV_per_atom": -1.894, "energy_above_hull_meV_per_atom": 0, "cohesive_energy_eV_per_atom": 4.72, "band_gap_eV": 3.52, "gap_is_direct": false, "least_direct_gap_eV": 3.68, "density_g_per_cm3": 5.18, "volume_Å3_per_atom": 14.97, "magnetic_order": "none", "dimensions_of_bonding": 3, "is_polar": false, "nearest_neighbours_Å": {"Ge–O": 1.72, "Cs–O": 3.05}, "neighbours": {"Cs": "12 O at 3.05 to 3.53 Å", "Ge1": "6 O at 1.89 Å [GeO₆ octahedron]", "Ge2": "4 O (2 at 1.72, 1 at 1.77 and 1 at 1.80 Å) [GeO₄ tetrahedron, angles 101 to 119°]", "O1": "2 Ge at 1.77 and 1.80 Å (134° apart) and 4 Cs (2 at 3.18 and 2 at 3.53 Å)", "O2": "2 Ge at 1.72 and 1.89 Å (140° apart) and 2 Cs at 3.05 and 3.21 Å"}, "shortest_distances_of_other_pairs_Å": {"Ge–Ge": 3.29, "Cs–Ge": 3.65, "Cs–Cs": 3.92}, "lowest_mixture_of_other_formulas": [{"formula": "Cs4Ge9O20", "space_group": "I4_1/a", "share_of_atoms": 0.88, "formation_energy_eV_per_atom": -1.881, "structure_is_by_analogy": true}, {"formula": "Cs2Ge2O5", "space_group": "C2/c", "share_of_atoms": 0.12, "formation_energy_eV_per_atom": -1.916, "structure_is_by_analogy": true}], "energy_above_that_mixture_meV_per_atom": -9}, "structure": {"cell": {"a": 7.143, "c": 10.168}, "sites": [["Cs", "4f", "1/3", "2/3", 0.0572], ["Ge", "2b", 0, 0, 0], ["Ge", "6h", 0.3632, 0.142, 0.25], ["O", "6h", 0.4983, 0.4281, 0.25], ["O", "12i", 0.0285, 0.7959, 0.604]], "relaxed_in": "r²SCAN", "before_relaxation": {"source": "a guess, made by putting other elements into another crystal's structure, and relaxing or resizing it with learned potentials", "space_group": "P6_3/m", "cell": {"a": 7.149, "c": 10.16}, "sites": [["Cs", "4f", "1/3", "2/3", 0.0586], ["Ge", "2b", 0, 0, 0], ["Ge", "6h", 0.3631, 0.1426, 0.25], ["O", "6h", 0.4991, 0.4283, 0.25], ["O", "12i", 0.0281, 0.7958, 0.6041]]}}, "notes_on_the_results": {"notes": ["Through its 6 O, Ge1 shares corners with 6 Ge (Ge–O–Ge 140°). Through its 4 O, Ge2 shares corners with 4 Ge (Ge–O–Ge 134 to 140°). That count leaves out Cs.", "The relaxed crystal is itself among the listed phases, one built by analogy with a form of Cs₂SnGe₃O₉.", "No moments survive from a start with parallel spins.", "The band gap is indirect, from M to Γ. The least direct gap lies at Γ."]}, "run_times": {"relaxation_and_ground_state": ["The learned potential PET-MAD, first guess at the structure, which DFT may not use (30 atoms): 14 s on 4 vCPUs (Intel Xeon).", "r²SCAN single point, 2 runs (30 atoms): 7 s (108 k-points) and 12 s (48 k-points, spin-polarised) on 16 vCPUs (Intel Xeon).", "r²SCAN relaxation (30 atoms, 48 k-points, 5 steps): 9 s on 16 vCPUs (Intel Xeon).", "r²SCAN single point with band energies, 2 runs (30 atoms, 48 k-points): 12 s (bands at 10 k-points) and 17 s (bands at 25 k-points) on 16 vCPUs (Intel Xeon).", "Together these used 16 vCPU-minutes."]}}